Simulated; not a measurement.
{"formula": "Sc5Pt2Te2", "space_group": "Cmce", "property": "Bader charges", "method": {"name": "r²SCAN, with Bader's analysis of the density", "program": "our DFT code", "known_error": "In our tests on over 100 crystals, our DFT code's and VASP's mean charges of an element differed by 0.01 e in the median, and by about 0.3 e at most, in perchlorates, where our DFT code's match a calculation with all the electrons."}, "notes": ["A Bader charge is not an oxidation state: in a salt it's usually smaller, and in an alloy it also counts how the atoms share the space.", "Our own script averages the atoms' charges, and gives any maximum of the density on a bond between two like atoms of a non-metal or metalloid to those atoms.", "Electrons between the atoms, as in an electride, count as an atom's unless the density has a maximum there.", "The values leave out spin–orbit coupling."], "caution": "The crystal's structure or ground state is in some doubt; see the notes after the results.", "values": {"mean_charges_e": {"Sc": 1.59, "Pt": -2.51, "Te": -1.46}, "mean_basin_volumes_Å3": {"Sc": 11.9, "Pt": 31.9, "Te": 39.6}}, "structure": {"cell": {"a": 14.539, "b": 7.457, "c": 7.465}, "sites": [["Sc", "4a", 0, 0, 0], ["Sc", "16g", 0.116, 0.1606, 0.3396], ["Pt", "8f", 0, 0.1365, 0.6352], ["Te", "8d", 0.2077, 0, 0]], "relaxed_in": "r²SCAN", "starting_structure": "a guess, made by putting other elements into another crystal's structure, and relaxing or resizing it with learned potentials"}, "ground_state": {"method": "r²SCAN", "program": "our DFT code", "energy_above_hull_meV_per_atom": 0, "magnetic_order": "antiferromagnetic", "kind_of_order_is_decided_in_this_method": false}, "notes_on_the_results": {"notes": ["The remaining notes are on the crystal's structure and ground state.", "The magnetic order is undecided, since the lowest states are too close to rank with confidence. DFT often gives a metal weak moments that the real one lacks, so this one's may not be real."]}, "run_times": {"this_property": ["Our DFT code, r²SCAN single point with Bader charges (36 atoms, 150 k-points, spin-polarised): 2.1 min on 16 vCPUs (AMD EPYC)."]}}